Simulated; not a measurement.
{"subject": "Diffusion of Cl in place of Si, with one Si vacancy, along the coincidence interface of tetragonal MoSi2(110) with Ta-terminated WC-type TaN(0001)", "series": ["Vacancies, alone or with a guest, diffusing along the coincidence interface of tetragonal MoSi2(110) with Ta-terminated WC-type TaN(0001), in which the moving element changes", "Diffusion of Cl in place of Si, with one Si vacancy, along interfaces of MoSi2 (C11b), in which the liner or cap changes"], "method": "Plane-wave PAW r²SCAN, at a cutoff of 510 eV, with no spin–orbit coupling, zero-point energy, tunnelling or entropy. The periodic cell has 135 sites and one defect, 9.0 Å from its images. Its size is fixed, as are the atoms at its second interface, 13.6 Å away through the MoSi2 and 11.1 Å on the other side. The perfect crystal's cell has 81 sites, and meshes that are about as dense. The perfect crystal's lowest form was also relaxed in r²SCAN in a cell of 432 sites. That changes its lowest energy by -0.29 eV in r²SCAN, -0.27 eV in PBEsol and -0.32 eV in RPBE, and the segregation energies count from there. The perfect crystal's barriers are still the smaller cell's. A learned potential proposed the defect's forms and the hops between them, some of several atoms at once, from 4.5 Å into the MoSi2, where heights are negative, to 1.0 Å beyond the interface. The guest wasn't tried on the sites of the TaN or inside that, where it may lie lower. An optimiser of ours then relaxed on r²SCAN's forces the forms that might be lowest, and the forms and saddles of the lowest routes, aiming at 0.03 eV/Å, on 6 k-points and with a Gaussian smearing of 0.25 eV. Those runs had no spin. It passed by those of the host's hops that the potential, corrected by the case's DFT results, put about 0.3 eV or more under their route's top. For some lesser hop it found only a path that stays under the route's top, and no saddle. Hops in which atoms pass from site to site in a ring round the cell, or that take an antisite about half its width from the rest of the defect, were left out. Each relaxed hop was traced from end to end, in steps that move no atom by more than about 1 Å, so a short one may have no points but its ends and its top. No frequencies were calculated. Each energy is a single point on 34 k-points, with a search for lower electronic states, extrapolated from a smearing of 0.15 eV. There the program solves a few k-points and interpolates to the rest, and the search's trials take a coarser mesh. The other methods are such single points on r²SCAN's deciding structures, on 34 k-points, scaled to their own volume of MoSi2: PBEsol (480 eV, lengths × 0.9978) and RPBE (480 eV, lengths × 1.0101). Lengths, charges and moments are r²SCAN's. A route is a chain of hops that carries Cl on without end, at least partly along the named direction, and its migration barrier is its highest point over that defect's lowest form. A guest and its vacancy or extra atom travel together, within about half the cell's width, so routes on which they part are left out. Of the host's atoms only Si was sent from site to site, so forms and routes with antisites weren't sought, though any that turned up count. They could raise or lower the barrier. Each migration barrier counts from the lowest state in its own cell, so where the interface binds the mover it can have a higher one than the crystal and still carry more.", "known_errors": "In random cases without a gap, a second search, twice as hard and on another potential, changed the easiest direction's value by 0.03 eV on average (2% of the mean value), and by over 0.1 eV in 4 of 32, and the other direction's by 0.02 eV on average (1% of the mean value), and by over 0.1 eV in 3 of 32. In tests, mostly of metals' grain boundaries, a new search in a cell of about twice the area changed the easiest direction's value by 0.15 eV on average (8% of the mean value), and by over 0.1 eV in 7 of 12, and the other direction's by 0.13 eV on average (6% of the mean value), and by over 0.1 eV in 3 of 11. One ordered boundary or interface at 0 K isn't a real one, which is more disordered and has many routes. In MoSi2 and WSi2 a defect's energy can converge slowly with the cell's size. So a weak binding's sign may differ at a lower coverage. ", "lab_check": "This sort missed its lab check, of activation energies along wires' interfaces. Differences between liners or caps were off by 0.39 eV, or 128% of their measured size. Real liners and caps are often amorphous, and ours are crystals.", "clean_interface": {"method": "r²SCAN", "surface_cells_of_wire_and_partner": [4, 9], "angle_between_their_shortest_lattice_vectors_deg": 0.1, "wire_strain_percent": 0, "partner_principal_strains_percent": [2.8, 2.5], "wire_thickness_A": 13.6, "partner_thickness_A": 11.0, "wire_atoms_in_a_full_layer": 12, "wire_atoms_added_at_the_interface": 0, "wires_outer_layers": [{"atoms": 12, "spacing_from_the_partners_first_layer_A": 2.36}], "pairs_across_the_interface": {"Mo-N": {"shortest_A": 3.85}, "Mo-Ta": {"shortest_A": 2.56, "within_3.89_A": {"pairs_per_nm2": 24.0, "mean_A": 3.26}}, "Si-N": {"shortest_A": 3.72}, "Si-Ta": {"shortest_A": 2.53, "within_3.37_A": {"pairs_per_nm2": 25.4, "mean_A": 2.82}}}, "work_of_separation_J_m2": 4.58, "work_of_parting_one_layer_within_the_wire_J_m2": 3.77, "found_by": "learned potentials' searches over translations and the number of the wire's formula units, with the lowest forms relaxed in r²SCAN. The orientation and termination were chosen, and the interface was kept sharp."}, "doubts": ["Some of these results are doubtful; see the notes after them."], "in_the_perfect_crystal": [{"defect": "Cl in place of Si, with one Si vacancy", "searched": {"PET-MAD": {"starts": 42, "forms": 12, "paths": 19}, "r²SCAN": {"forms": 3, "paths": 2}}, "forms": [{"form": "A", "Cl": {"neighbours_A": {"Mo": [2.43, 2.43, 2.43, 2.43]}, "next_atom_beyond_those_A": 3.02, "Voronoi_volume_A3": 16.5, "from_the_nearest_Si_site_A": 0.59, "Bader_charge_e": -0.71}, "emptiest_Si_site_before_it_was_emptied": {"neighbours_A": {"Si": [2.58, 2.63, 2.63, 2.63, 2.63, 3.2, 3.2, 3.2, 3.2], "Mo": [2.6, 2.6, 2.6, 2.6, 2.62]}, "next_atom_beyond_those_A": 4.11, "Voronoi_volume_A3": 13.4}, "nearest_atom_to_that_site_now_A": 1.98, "Cl_to_that_A": 1.98, "over_the_lowest_form_eV": {"r²SCAN": 0.0}}, {"form": "B", "Cl": {"neighbours_A": {"Mo": [2.41, 2.49, 2.68, 2.69, 3.11], "Si": [2.66, 2.67, 2.84, 2.93, 3.0, 3.0]}, "next_atom_beyond_those_A": 3.44, "Voronoi_volume_A3": 16.1, "from_the_nearest_Si_site_A": 0.42, "Bader_charge_e": -0.68}, "emptiest_Si_site_before_it_was_emptied": {"neighbours_A": {"Si": [2.58, 2.63, 2.63, 2.63, 2.63, 3.2, 3.2, 3.2, 3.2], "Mo": [2.6, 2.6, 2.6, 2.6, 2.62]}, "next_atom_beyond_those_A": 4.11, "Voronoi_volume_A3": 13.4}, "nearest_atom_to_that_site_now_A": 2.21, "Cl_to_that_A": 2.21, "over_the_lowest_form_eV": {"r²SCAN": 0.45}}, {"form": "C", "Cl": {"neighbours_A": {"Mo": [2.54, 2.54, 2.56, 2.56, 2.69], "Si": [2.64, 2.74, 2.74, 2.8, 2.8]}, "next_atom_beyond_those_A": 3.23, "Voronoi_volume_A3": 14.2, "from_the_nearest_Si_site_A": 0.08, "Bader_charge_e": -0.72}, "emptiest_Si_site_before_it_was_emptied": {"neighbours_A": {"Si": [2.58, 2.63, 2.63, 2.63, 2.63, 3.2, 3.2, 3.2, 3.2], "Mo": [2.6, 2.6, 2.6, 2.6, 2.62]}, "next_atom_beyond_those_A": 4.11, "Voronoi_volume_A3": 13.4}, "nearest_atom_to_that_site_now_A": 2.45, "Cl_to_that_A": 3.15, "over_the_lowest_form_eV": {"r²SCAN": 0.92}}], "main_hops": [{"hop": 1, "between_forms": ["B", "B"], "atoms_that_move_A": [["Cl", 1.8]], "Cl_at_the_top": {"neighbours_A": {"Mo": [2.32, 2.32], "Si": [2.71, 2.72, 2.73, 2.73]}, "next_atom_beyond_those_A": 3.25, "Voronoi_volume_A3": 17.3, "Bader_charge_e": -0.69}, "top_over_its_two_ends_eV": {"r²SCAN": [0.76, 0.76]}, "top_over_the_lowest_form_eV": {"r²SCAN": 1.21}}, {"hop": 2, "between_forms": ["B", "C"], "atoms_that_move_A": [["Si", 2.57]], "Si_at_the_top": {"neighbours_A": {"Si": [2.33, 2.4], "Mo": [2.37, 2.44, 2.67], "Cl": [2.88]}, "next_atom_beyond_those_A": 3.09, "Voronoi_volume_A3": 16.4, "Bader_charge_e": 0.0}, "top_over_its_two_ends_eV": {"r²SCAN": [1.07, 0.61]}, "top_over_the_lowest_form_eV": {"r²SCAN": 1.52}}], "lowest_route_in_any_direction": {"hops_in_a_repeat": 10, "repeat_A": 4.53, "highest_hop": 2, "migration_barrier_eV": {"r²SCAN": 1.52, "PBEsol": 1.41, "RPBE": 1.37}}}], "at_the_interface": [{"defect": "Cl in place of Si, with one Si vacancy", "searched": {"PET-MAD": {"starts": 272, "forms": 213, "paths": 435}, "r²SCAN": {"forms": 29, "paths": 21, "further_tops_looked_at": 25}}, "forms": [{"form": "A", "Cl": {"height_A": -0.55, "neighbours_A": {"Ta": [2.41, 2.43, 2.66], "Mo": [2.42, 2.45]}, "next_atom_beyond_those_A": 3.13, "Voronoi_volume_A3": 17.0, "from_the_nearest_Si_site_A": 1.26, "Bader_charge_e": -0.82}, "emptiest_Si_site_before_it_was_emptied": {"height_A": -1.43, "neighbours_A": {"Mo": [2.44, 2.58, 2.62, 2.69], "Si": [2.45, 2.52, 2.58, 2.65, 3.02, 3.04], "Ta": [2.53]}, "next_atom_beyond_those_A": 3.84, "Voronoi_volume_A3": 13.2}, "nearest_atom_to_that_site_now_A": 1.67, "Cl_to_that_A": 1.67, "over_the_lowest_form_eV": {"r²SCAN": 0.0}}, {"form": "B", "Cl": {"height_A": -0.51, "neighbours_A": {"Ta": [2.38, 2.47, 2.7], "Mo": [2.42, 2.6]}, "next_atom_beyond_those_A": 3.06, "Voronoi_volume_A3": 16.7, "from_the_nearest_Si_site_A": 1.04, "Bader_charge_e": -0.8}, "emptiest_Si_site_before_it_was_emptied": {"height_A": -1.09, "neighbours_A": {"Si": [2.54, 2.65, 2.67, 2.7], "Mo": [2.57, 2.65, 2.69, 2.7], "Ta": [2.65, 2.87]}, "next_atom_beyond_those_A": 3.21, "Voronoi_volume_A3": 14.5}, "nearest_atom_to_that_site_now_A": 1.37, "Cl_to_that_A": 2.05, "host_atoms_well_off_their_sites": 1, "over_the_lowest_form_eV": {"r²SCAN": 0.99}}, {"form": "C", "Cl": {"height_A": -0.97, "neighbours_A": {"Mo": [2.42, 2.49, 2.55, 2.95], "Ta": [2.53, 2.77], "Si": [2.74, 2.81, 2.81, 2.89]}, "next_atom_beyond_those_A": 3.15, "Voronoi_volume_A3": 14.5, "from_the_nearest_Si_site_A": 0.17, "Bader_charge_e": -0.81}, "emptiest_Si_site_before_it_was_emptied": {"height_A": -1.11, "neighbours_A": {"Mo": [2.54, 2.6, 2.63, 2.65], "Si": [2.57, 2.69, 2.69, 2.78, 3.21, 3.29], "Ta": [2.67, 2.84, 3.23]}, "next_atom_beyond_those_A": 3.78, "Voronoi_volume_A3": 14.4}, "nearest_atom_to_that_site_now_A": 2.26, "Cl_to_that_A": 4.25, "over_the_lowest_form_eV": {"r²SCAN": 2.88}}], "main_hops": [{"hop": 1, "between_forms": ["one that isn't listed", "one that isn't listed"], "atoms_that_move_A": [["Si", 2.06], ["Si", 1.87]], "Si_at_the_top": {"height_A": -1.4, "neighbours_A": {"Si": [2.41, 2.54, 2.71, 3.01, 3.01, 3.12], "Mo": [2.46, 2.54, 2.6, 2.72], "Ta": [2.53]}, "next_atom_beyond_those_A": 3.7, "Voronoi_volume_A3": 13.9, "Bader_charge_e": -0.28}, "top": "Its higher end, as no barrier was found between the two.", "top_over_the_lowest_form_eV": {"r²SCAN": 2.92}}, {"hop": 2, "between_forms": ["one that isn't listed", "one that isn't listed"], "atoms_that_move_A": [["Si", 2.46]], "Si_at_the_top": {"height_A": -1.22, "neighbours_A": {"Mo": [2.38, 2.5, 2.68], "Cl": [2.46], "Ta": [2.46], "Si": [2.71, 2.88, 2.88]}, "next_atom_beyond_those_A": 3.21, "Voronoi_volume_A3": 16.0, "Bader_charge_e": -0.09}, "top_over_the_lowest_form_eV": {"r²SCAN": 2.95}}, {"hop": 3, "between_forms": ["C", "one that isn't listed"], "atoms_that_move_A": [["Si", 2.09], ["Cl", 0.92]], "Cl_at_the_top": {"height_A": -0.96, "neighbours_A": {"Mo": [2.45, 2.49, 2.56, 2.97], "Ta": [2.54, 2.76], "Si": [2.82, 2.83, 2.87, 2.89]}, "next_atom_beyond_those_A": 3.11, "Voronoi_volume_A3": 14.7, "Bader_charge_e": -0.8}, "top_over_the_lowest_form_eV": {"r²SCAN": 2.95}}, {"hop": 4, "between_forms": ["B", "C"], "atoms_that_move_A": [["Si", 2.42], ["Si", 2.22], ["Si", 1.23], ["Cl", 1.04]], "Cl_at_the_top": {"height_A": -0.94, "neighbours_A": {"Mo": [2.39, 2.39, 2.49], "Ta": [2.54, 2.73], "Si": [2.72, 2.84, 2.87, 2.9]}, "next_atom_beyond_those_A": 3.0, "Voronoi_volume_A3": 14.1, "Bader_charge_e": -0.84}, "top_over_its_two_ends_eV": {"r²SCAN": [2.01, 0.12]}, "top_over_the_lowest_form_eV": {"r²SCAN": 3.0}}], "lowest_route_along_[-111]": {"hops_in_a_repeat": 23, "repeat_A": {"[-111]": 4.5, "the normal to [-111]": 7.84}, "highest_hop": 4, "migration_barrier_eV": {"r²SCAN": 3.0, "PBEsol": 2.65, "RPBE": 2.67}}, "lowest_route_along_the_normal_to_[-111]": {"hops_in_a_repeat": 23, "repeat_A": {"[-111]": 4.5, "the normal to [-111]": 7.84}, "highest_hop": 4, "migration_barrier_eV": {"r²SCAN": 3.0, "PBEsol": 2.65, "RPBE": 2.67}}}], "result": {"in the perfect crystal": {"migration_barrier_eV": {"r²SCAN": 1.52, "PBEsol": 1.41, "RPBE": 1.37}}, "along [-111]": {"migration_barrier_eV": {"r²SCAN": 3.0, "PBEsol": 2.65, "RPBE": 2.67}}, "along the normal to [-111]": {"migration_barrier_eV": {"r²SCAN": 3.0, "PBEsol": 2.65, "RPBE": 2.67}}, "segregation_energy_eV_negative_if_bound": {"r²SCAN": -2.22, "PBEsol": -2.1, "RPBE": -1.97}, "easiest_top_over_the_lowest_state_in_the_perfect_crystal_eV": {"r²SCAN": 0.78, "PBEsol": 0.56, "RPBE": 0.7}, "easiest_direction_less_the_perfect_crystal_eV": {"r²SCAN": 1.48, "PBEsol": 1.24, "RPBE": 1.3}, "agreement": "The methods agree on the sign. In r²SCAN, PBEsol and RPBE the migration barrier is higher along the interface. They span 0.24 eV, or 16% of the largest.", "with_the_segregation_energy_counted": {"about": "That difference plus the segregation energy is the change in the activation energy of the flux that this defect carries, while it's dilute and in equilibrium with the perfect crystal. A strongly bound one soon fills its sites, and then gains less. Another defect may carry more.", "easiest_direction_less_the_perfect_crystal_eV": {"r²SCAN": -0.74, "PBEsol": -0.85, "RPBE": -0.67}, "agreement": "The methods agree on the sign. In r²SCAN, PBEsol and RPBE that flux has a lower activation energy along the interface. They span 0.18 eV, or 21% of the largest."}, "log10_rates": {"about": "The common logarithm of (kT/h) exp(−E/kT), per second, with that migration barrier as E. The prefactor is assumed, and entropies and correlation are left out, so it may be off by a few powers of ten. It's for a defect that is already there.", "at_100_C": {"easiest direction": {"r²SCAN": -27.6, "PBEsol": -22.9, "RPBE": -23.2, "spread": 4.7}, "perfect crystal": {"r²SCAN": -7.6, "PBEsol": -6.2, "RPBE": -5.6, "spread": 2.0}}, "at_400_C": {"easiest direction": {"r²SCAN": -9.3, "PBEsol": -6.7, "RPBE": -6.8, "spread": 2.6}, "perfect crystal": {"r²SCAN": 1.8, "PBEsol": 2.6, "RPBE": 2.9, "spread": 1.1}}}}, "structures": {"of": "Cl in place of Si, with one Si vacancy, at the interface, relaxed in r²SCAN", "cell_A": [[9.0347, 0.0, 0.0], [4.4959, 7.8367, 0.0], [-0.1181, 0.2051, 24.6637]], "interface_at_z_A": 12.33, "symbols": "Mo Mo Mo Mo N N N N N N N N N Ta Ta Ta Ta Ta Ta Ta Ta Ta Si Si Si Si Si Si Si Si Mo Mo Mo Mo Mo Mo Mo Mo Mo Mo Mo Mo Mo Mo Mo Mo Mo Mo Mo Mo Ta Ta Ta Ta Ta Ta Ta Ta Ta N N N N N N N N N Ta Ta Ta Ta Ta Ta Ta Ta Ta N N N N N N N N N Ta Ta Ta Ta Ta Ta Ta Ta Ta Si Si Si Si Si Si Si Si Si Si Si Si Si Si Si Si Si Si Si Si Si Si Si Si Si Si Si Si Si Si Si Si Si Si Si Si Si Si Cl", "lowest_form_A": [[8.52, 0.36, 24.51], [4.01, 0.33, 24.52], [10.94, 4.19, 24.5], [6.29, 4.3, 24.5], [7.55, 7.9, 20.69], [6.04, 5.26, 20.69], [4.55, 2.67, 20.67], [4.52, 7.89, 20.7], [3.02, 5.26, 20.65], [1.53, 2.68, 20.65], [10.58, 7.89, 20.66], [9.0, 5.3, 20.58], [7.56, 2.65, 20.66], [9.07, 7.04, 22.06], [7.54, 4.37, 22.05], [6.1, 1.79, 22.21], [6.05, 6.99, 22.22], [4.49, 4.33, 22.14], [3.07, 1.87, 22.11], [12.07, 6.96, 22.11], [10.45, 4.49, 22.0], [9.12, 1.79, 22.11], [1.76, 1.58, 24.41], [8.51, 3.01, 24.38], [6.4, 1.42, 0.06], [4.11, 2.88, 24.4], [4.08, 5.66, 24.41], [10.72, 6.9, 24.38], [8.62, 5.54, 24.27], [6.46, 6.65, 0.06], [5.26, 6.02, 2.1], [9.8, 6.01, 2.05], [3.03, 2.09, 2.08], [7.56, 2.12, 2.08], [6.4, 4.07, 4.34], [10.92, 4.07, 4.34], [4.16, 0.14, 4.36], [8.67, 0.15, 4.34], [7.52, 2.11, 6.61], [3.01, 2.11, 6.61], [9.78, 6.03, 6.61], [5.26, 6.03, 6.61], [8.68, 0.17, 8.86], [4.11, 0.15, 8.85], [10.9, 4.08, 8.87], [6.37, 4.06, 8.84], [5.36, 5.94, 11.16], [9.65, 5.96, 11.1], [2.9, 2.33, 11.17], [7.54, 2.13, 11.08], [9.07, 7.01, 13.57], [7.57, 4.43, 13.39], [6.04, 1.86, 13.49], [6.04, 7.02, 13.55], [4.49, 4.4, 13.48], [3.07, 1.66, 13.62], [12.18, 6.96, 13.45], [10.66, 4.39, 13.5], [9.13, 1.85, 13.48], [7.56, 7.83, 15.04], [6.05, 5.27, 14.94], [4.56, 2.67, 14.98], [4.54, 7.88, 14.96], [3.06, 5.27, 14.96], [1.56, 2.66, 14.98], [10.58, 7.89, 14.96], [9.07, 5.28, 14.93], [7.56, 2.66, 14.9], [9.07, 7.01, 16.39], [7.56, 4.4, 16.34], [6.06, 1.79, 16.37], [6.05, 7.01, 16.4], [4.56, 4.4, 16.37], [3.05, 1.78, 16.41], [12.07, 7.02, 16.35], [10.57, 4.4, 16.36], [9.07, 1.79, 16.36], [7.54, 7.88, 17.83], [6.05, 5.27, 17.81], [4.56, 2.66, 17.82], [4.54, 7.89, 17.82], [3.04, 5.28, 17.8], [1.54, 2.66, 17.81], [10.57, 7.89, 17.81], [9.06, 5.27, 17.79], [7.56, 2.66, 17.8], [9.05, 7.02, 19.23], [7.54, 4.4, 19.21], [6.06, 1.79, 19.26], [6.04, 7.02, 19.28], [4.54, 4.41, 19.25], [3.04, 1.79, 19.26], [12.07, 7.01, 19.24], [10.56, 4.41, 19.21], [9.07, 1.79, 19.24], [7.55, 7.33, 2.15], [0.76, 0.8, 2.09], [12.04, 7.32, 2.09], [5.26, 0.78, 2.15], [5.28, 3.41, 2.08], [3.02, 4.7, 2.06], [9.82, 3.41, 2.04], [7.54, 4.71, 2.08], [8.68, 5.37, 4.35], [6.38, 6.67, 4.38], [4.14, 5.37, 4.38], [10.9, 6.66, 4.35], [6.42, 1.46, 4.37], [4.13, 2.75, 4.36], [1.9, 1.46, 4.36], [8.66, 2.76, 4.37], [9.81, 3.42, 6.63], [7.5, 4.72, 6.61], [5.26, 3.42, 6.62], [3.0, 4.72, 6.65], [12.04, 7.34, 6.63], [5.26, 0.8, 6.65], [7.52, 7.35, 6.66], [0.74, 0.8, 6.67], [1.88, 1.47, 8.96], [8.64, 2.76, 8.87], [6.39, 1.43, 8.9], [4.13, 2.74, 8.95], [4.12, 5.42, 8.94], [10.89, 6.7, 8.93], [8.66, 5.39, 8.82], [6.38, 6.69, 8.92], [7.6, 7.54, 11.33], [0.67, 0.64, 11.19], [12.02, 4.95, 11.22], [5.31, 3.33, 11.16], [9.68, 3.44, 11.2], [7.51, 4.75, 10.87], [6.28, 0.15, 11.78]], "top_of_the_easiest_route_A": [[8.52, 0.36, 24.51], [4.01, 0.33, 24.52], [10.94, 4.19, 24.5], [6.29, 4.3, 24.5], [7.55, 7.9, 20.69], [6.04, 5.26, 20.69], [4.55, 2.67, 20.67], [4.52, 7.89, 20.7], [3.02, 5.26, 20.65], [1.53, 2.68, 20.65], [10.58, 7.89, 20.66], [9.0, 5.3, 20.58], [7.56, 2.65, 20.66], [9.07, 7.04, 22.06], [7.54, 4.37, 22.05], [6.1, 1.79, 22.21], [6.05, 6.99, 22.22], [4.49, 4.33, 22.14], [3.07, 1.87, 22.11], [12.07, 6.96, 22.11], [10.45, 4.49, 22.0], [9.12, 1.79, 22.11], [1.76, 1.58, 24.41], [8.51, 3.01, 24.38], [6.4, 1.42, 0.06], [4.11, 2.88, 24.4], [4.08, 5.66, 24.41], [10.72, 6.9, 24.38], [8.62, 5.54, 24.27], [6.46, 6.65, 0.06], [5.24, 6.02, 2.1], [9.78, 6.01, 2.05], [3.01, 2.09, 2.08], [7.54, 2.12, 2.08], [6.37, 4.07, 4.34], [10.88, 4.08, 4.33], [4.12, 0.15, 4.35], [8.63, 0.16, 4.34], [7.48, 2.11, 6.59], [2.96, 2.11, 6.61], [9.71, 6.06, 6.59], [5.21, 6.05, 6.61], [8.57, 0.17, 8.87], [4.06, 0.19, 8.92], [10.87, 4.12, 8.77], [6.34, 4.08, 8.81], [5.19, 6.06, 11.12], [9.68, 5.84, 11.14], [2.6, 2.3, 11.09], [7.47, 2.15, 11.16], [9.14, 6.98, 13.56], [7.56, 4.45, 13.48], [6.2, 1.78, 13.56], [6.06, 7.06, 13.53], [4.52, 4.36, 13.45], [3.23, 1.68, 13.55], [12.08, 7.01, 13.44], [10.68, 4.36, 13.5], [9.2, 1.8, 13.52], [7.6, 7.86, 15.02], [6.07, 5.28, 14.93], [4.61, 2.65, 14.99], [4.58, 7.9, 14.96], [3.09, 5.25, 14.94], [1.62, 2.64, 14.98], [10.62, 7.87, 14.99], [9.1, 5.28, 14.96], [7.61, 2.66, 14.96], [9.09, 7.01, 16.39], [7.59, 4.4, 16.36], [6.1, 1.79, 16.4], [6.08, 7.01, 16.39], [4.58, 4.39, 16.36], [3.09, 1.78, 16.4], [12.11, 7.01, 16.37], [10.6, 4.39, 16.36], [9.11, 1.79, 16.38], [7.56, 7.88, 17.83], [6.06, 5.27, 17.81], [4.58, 2.66, 17.83], [4.56, 7.88, 17.82], [3.06, 5.27, 17.8], [1.56, 2.66, 17.81], [10.59, 7.89, 17.82], [9.08, 5.27, 17.8], [7.58, 2.66, 17.82], [9.06, 7.02, 19.23], [7.56, 4.4, 19.22], [6.07, 1.79, 19.27], [6.05, 7.02, 19.27], [4.55, 4.4, 19.25], [3.05, 1.79, 19.26], [12.08, 7.01, 19.24], [10.57, 4.41, 19.21], [9.08, 1.79, 19.25], [7.53, 7.34, 2.15], [0.74, 0.8, 2.08], [12.02, 7.33, 2.08], [5.24, 0.78, 2.14], [5.26, 3.42, 2.08], [3.0, 4.71, 2.06], [9.8, 3.41, 2.03], [7.52, 4.72, 2.07], [8.64, 5.38, 4.34], [6.34, 6.68, 4.37], [4.11, 5.38, 4.36], [10.86, 6.67, 4.34], [6.38, 1.47, 4.35], [4.09, 2.76, 4.34], [1.87, 1.47, 4.34], [8.62, 2.76, 4.36], [9.76, 3.44, 6.59], [7.45, 4.73, 6.63], [5.22, 3.43, 6.6], [2.95, 4.73, 6.63], [11.99, 7.35, 6.62], [5.21, 0.81, 6.65], [7.48, 7.36, 6.65], [0.69, 0.81, 6.6], [1.78, 1.48, 8.87], [8.57, 2.77, 8.76], [6.31, 1.5, 8.95], [4.05, 2.82, 8.93], [4.09, 5.38, 8.92], [10.78, 6.69, 8.86], [8.58, 5.38, 8.88], [6.32, 6.7, 8.9], [7.62, 7.48, 11.36], [0.63, 0.63, 11.21], [7.29, -0.42, 10.95], [4.98, 1.79, 11.22], [3.05, 4.85, 11.23], [7.24, 4.78, 10.97], [9.57, 3.46, 11.4]]}, "notes_on_the_results": {"doubts": ["For Cl in place of Si, with one Si vacancy, at the interface: its highest hop along [-111] moves 4 atoms at once, by 6.9 Å in all, in a cell only 9.0 Å wide, so its barrier may depend on that width.", "For Cl in place of Si, with one Si vacancy, at the interface: its highest hop along the normal to [-111] moves 4 atoms at once, by 6.9 Å in all, in a cell only 9.0 Å wide, so its barrier may depend on that width."]}, "run_times": ["search for forms and paths on the learned potential PET-MAD (134 atoms): 1,404 s on 16 vCPUs (Intel Xeon).", "r²SCAN relaxations of forms, paths and saddles in the DFT code, 18 runs (134 atoms): 17 to 237 s each on one H100.", "force constants on the learned potential PET-MAD, from which DFT's optimiser starts, 13 runs (134 atoms): 36 to 196 s each on 8 vCPUs (AMD EPYC, Intel Xeon).", "search for forms and paths on the learned potential PET-MAD, 13 runs (80 to 134 atoms): 2 to 613 s each on 8 vCPUs (AMD EPYC, Intel Xeon).", "r²SCAN single point, with a search for lower electronic states, in the DFT code, 9 runs (134 to 432 atoms): 43 to 69 s each on one H100.", "PBEsol stresses of the perfect crystal, for its lattice, in the DFT code (3 atoms): 20 s on 16 vCPUs (AMD EPYC).", "PBEsol single point, with a search for lower electronic states, in the DFT code, 5 runs (134 to 432 atoms): 23 to 34 s each on one H100.", "RPBE stresses of the perfect crystal, for its lattice, in the DFT code (3 atoms): 19 s on 16 vCPUs (AMD EPYC).", "RPBE single point, with a search for lower electronic states, in the DFT code, 5 runs (134 to 432 atoms): 29 to 43 s each on one H100.", "r²SCAN single point, with a search for lower electronic states, in the DFT code (135 atoms): 53 s on one H200.", "PBEsol single point, with a search for lower electronic states, in the DFT code (135 atoms): 27 s on one H200.", "RPBE single point, with a search for lower electronic states, in the DFT code (135 atoms): 31 s on one H200.", "r²SCAN relaxations of forms, paths and saddles in the DFT code, 5 runs (80 atoms): 193 to 1,184 s each on 8 vCPUs (AMD EPYC, AMD EPYC 9755, Intel Xeon, Intel Xeon Platinum 8259CL).", "r²SCAN single point, with a search for lower electronic states, in the DFT code, 8 runs (80 to 81 atoms): 231 to 564 s each on 8 vCPUs (AMD EPYC, AMD EPYC 9755, Intel Xeon 6975P-C).", "PBEsol single point, with a search for lower electronic states, in the DFT code, 5 runs (80 to 81 atoms): 141 to 217 s each on 8 vCPUs (AMD EPYC, AMD EPYC 9755, Intel Xeon).", "RPBE single point, with a search for lower electronic states, in the DFT code, 5 runs (80 to 81 atoms): 136 to 244 s each on 8 vCPUs (AMD EPYC, AMD EPYC 9755).", "r²SCAN relaxation (80 atoms): 69 s on 8 vCPUs (AMD EPYC).", "rev-vdW-DF2 stresses of the perfect crystal, for its lattice, in the DFT code (3 atoms): 36 s on 16 vCPUs (Intel Xeon).", "rev-vdW-DF2 single point, with a search for lower electronic states, in the DFT code, 2 runs (80 to 81 atoms): 119 to 162 s each on 8 vCPUs (AMD EPYC).", "r²SCAN relaxation (431 atoms): 20 s on one H100.", "rev-vdW-DF2 single point, with a search for lower electronic states, in the DFT code, 2 runs (431 to 432 atoms): 26 to 34 s each on one H100."]}